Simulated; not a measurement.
{"material": "P2₁/c MoO₂(010) on R-3m Ba₃V₂O₈(0001)", "family": "metals on semiconductors and insulators", "design": {"substrate": "Ba3V2O8", "film": "MoO2", "fit": 1}, "method": "One abrupt interface between two stoichiometric slabs in vacuum, at 0 K, with the film strained to the substrate. Indices are on the axes of each space group's standard setting. Each crystal was relaxed beforehand in r²SCAN+rVV10 in VASP. The learned potential PET-MAD ranked its faces and endings, and with D3 chose the arrangement, and but for magnetic metals and some other magnets set the film's thinning and inner displacements and each slab's far face, which DFT holds as they are. r²SCAN+rVV10 in our DFT code (PAW, 480 eV, dipole correction) relaxed up to 6 Å on each side of the interface, and the same atoms of each slab alone, for up to three pairs of endings. The values are those of the pair with the highest work of separation less the cost of its two cuts, which is the potential's less what the bare slabs gain in DFT. Band edges are those of the unstrained bulk crystals in HSE06, plus any spin–orbit shift from r²SCAN in VASP, lined up by the atoms' potentials in each slab's middle, and followed to the interface along any field there.", "check_against_measurements": {"summary": "The barriers were compared with published measurements on 249 pairs, whatever face was measured and with a pair's two barriers related by its measured gap, and were 0.45 eV off for electrons and 0.53 for holes (root mean square), with the largest misses on wide gaps. Their differences between two substrates under one metal beat predicting none, though for electrons only narrowly without the gaps of over 5 eV, but those between two metals on one substrate didn't: they were 0.44 eV off against 0.38, though 70% of those measured at 0.2 eV or more had the right sign. The works were compared with those of 62 pairs, mostly from liquid drops on ceramics or glass and then raised by 28% (the median by which the solid metals' calculated surface energies exceed their liquids' measured surface tensions), and were 0.76 J/m² too high on average, most of all on nitrides, SiC and diamond, and their differences were worse than predicting none (1.04 against 0.54 J/m²). The dipole is unchecked. Where two metals' barriers were calculated to differ by 0.65 eV or more, the measured difference was typically a third of that, so a ranking of metals is the calculation's, and may not hold in real contacts. The 25 electron barriers that were calculated at 0.6 eV or less, with 1.5 eV or more for holes, were 0.5 eV too low on average. About a fifth of the library was added after this comparison: most of its magnets, ordered alloys and semimetals, every crystal of over 24 atoms, and those with Pr, Nd or a noble gas. Eleven electron barriers with those metals, seven of them Cr's, were then 0.77 eV off, or 0.43 without Cr on BN, which was 2.2 eV too low. Three more were stopped unfinished.", "properties": {"electron barrier": {"bar": "missed, with an error in a change of substrate of 0.63 eV, against a bar of 0.40 and 1.31 for predicting no change", "least_change_taken_as_resolved": "0.65 eV"}, "hole barrier": {"bar": "missed, with an error in a change of substrate of 0.80 eV, against a bar of 0.40 and 1.71 for predicting no change", "least_change_taken_as_resolved": "0.8 eV"}}, "failed": {"a barrier's change between two metals on one substrate": "an error of 0.44 eV, against a bar of 0.40 and 0.38 for predicting no change", "work of separation": "an error in a change of 1.04 J/m², against a bar of 0.45 and 0.54 for predicting no change"}}, "known_limit": "Against measurements of liquid metals on crystals with a gap, this method's works of separation did worse than predicting no change. They are those of ideal, clean faces, and can be many times the measured ones, above all on diamond, SiC and nitrides. Our DFT code often warns that a k-mesh, which is shifted off Γ, lacks the crystal's symmetry. For 107 bulk crystals with that warning, the HSE06 gaps were within 0.1 eV of VASP's. Its effect on the slabs is untested.", "warnings": ["MoO₂ is taken to have no magnetic order, and so has no spin here, whether or not r²SCAN would give it a moment.", "Nothing tests how far the two crystals would react in time, or whether this interface could be grown. Other faces, endings or oxygen contents can give very different values."], "substrate": {"formula": "Ba3V2O8", "space_group": "R-3m", "lattice_lengths_A": [5.751, 5.751, 21.286], "face": "(0001)", "cells_in_the_ending": 1, "outer_planes_before_relaxing": "Ba, O₃ at 0.6 Å, V at 1.2 Å, BaO₂ at 2.7 Å", "on_the_relaxed_bare_face": "each element's outermost atom lies at a depth of 0.0 Å for Ba, 0.4 Å for O and 1.0 Å for V", "hse06_gap_eV": 5.34, "r2scan_rvv10_gap_without_spin_orbit_coupling_eV": 4.16, "spin_orbit_coupling_included": true, "bare_ionisation_energy_eV": 5.45, "bare_electron_affinity_eV": 0.11}, "film": {"formula": "MoO2", "space_group": "P2_1/c", "lattice_lengths_A": [5.534, 4.865, 5.636], "face": "(010)", "cells_in_the_ending": 1, "outer_planes_before_relaxing": "O₂, Mo₂ at 1.1 Å, O₂ at 2.1 Å, O₂ at 2.5 Å", "on_the_relaxed_bare_face": "each element's outermost atom lies at a depth of 0.0 Å for O and 1.3 Å for Mo", "note": "The lattice lengths are the unstrained crystal's, and the bare levels the strained film's.", "bare_work_function_eV": 5.89}, "fit": "1 cell of MoO₂(010) on 1 of Ba₃V₂O₈(0001), with [001] along [1-210], in 28.6 Å² and 69 atoms; the film is strained by +4.2% and +2.0% in the plane and −3.8% along its normal", "values": {"electron_barrier_eV": 4.53, "hole_barrier_eV": 0.81, "work_of_separation_J_per_m2": 0.37, "shortest_distance_across_A": 2.85, "interface_dipole_eV": 1.26}, "standard_errors": {}, "definitions": {"electron_barrier_eV": "The substrate's conduction edge less the Fermi level.", "hole_barrier_eV": "The Fermi level less the substrate's valence edge.", "work_of_separation_J_per_m2": "The energy to part the interface into two relaxed slabs, with the film still strained.", "shortest_distance_across_A": "The shortest distance between an atom of the substrate and one of the film.", "interface_dipole_eV": "How far joining raises the film's levels against the substrate's, from where a common vacuum level puts them."}, "search": ["the learned potential PET-MAD, with D3's dispersion, relaxed 32 placings, and has a work of separation of 0.46 J/m² for this one", "Ba₃V₂O₈ ends, before relaxing and in one cell of its face, in Ba, O₃ at 0.6 Å, V at 1.2 Å, BaO₂ at 2.7 Å", "MoO₂ ends, before relaxing and in one cell of its face, in O₂, Mo₂ at 1.1 Å, O₂ at 2.1 Å, O₂ at 2.5 Å"], "other_endings": [], "bonding": "shortest distance across 2.85 Å (O–Ba, the film's atom first); contacts within 1.17 times their covalent radii and 0.7 Å of both atoms' shortest: O–Ba 7.0 per nm² at 2.85–3.00 Å", "structure": {"cell_A": [[5.751, 0.0, 0.0], [-2.875, 4.98, 0.0], [0.0, 0.0, 48.0]], "symbols": "Ba O O O V O Ba O V O O O Ba Ba O O O V O Ba O V O O O Ba Ba O O O V O Ba O V O O O Ba O O Mo Mo O O O O Mo Mo O O O O Mo Mo O O O O Mo Mo O O O O Mo Mo O O", "substrate_atoms": 39, "positions_from_the_learned_potential_A": [[-2.87, 4.98, 7.11], [4.27, 2.44, 7.57], [1.5, 2.48, 7.57], [2.85, 0.06, 7.56], [2.88, 1.66, 8.16], [2.87, 4.97, 9.57], [0.0, 3.33, 9.65], [2.88, 1.64, 9.87], [5.75, 0.0, 11.28], [1.48, 4.17, 11.85], [-1.48, 4.17, 11.85], [-0.0, 1.62, 11.85], [2.88, 1.66, 12.42], [-0.0, 3.32, 14.06], [1.4, 0.81, 14.63], [4.35, 0.81, 14.63], [2.88, 3.36, 14.63], [5.75, 0.0, 15.21], [0.0, 3.32, 16.66], [2.88, 1.66, 16.79], [2.88, 4.98, 16.92], [-0.0, 3.32, 18.36], [-1.4, 2.51, 18.95], [1.4, 2.51, 18.95], [0.0, 4.94, 18.95], [0.0, 0.0, 19.52], [2.88, 1.66, 21.15], [1.4, 4.13, 21.73], [-1.4, 4.13, 21.73], [-0.0, 1.7, 21.73], [0.0, 3.32, 22.3], [2.73, 1.71, 23.68], [-2.8, 4.98, 23.95], [-0.05, 3.32, 23.99], [2.87, 1.67, 25.4], [1.46, 0.98, 26.05], [4.19, 0.74, 25.89], [3.04, 3.25, 26.02], [0.01, 3.34, 26.55], [-0.07, 1.18, 40.89], [1.82, 3.49, 40.55], [0.51, 2.43, 39.58], [5.07, 0.06, 39.46], [0.45, 4.36, 38.69], [4.62, 1.82, 38.6], [1.78, 1.82, 38.34], [-2.33, 4.32, 38.25], [2.18, 0.2, 37.24], [3.33, 2.45, 37.18], [-0.77, 3.3, 36.29], [3.75, 0.8, 36.17], [0.85, 0.8, 35.97], [2.11, 3.31, 35.88], [0.44, 2.46, 34.93], [5.08, 0.18, 34.85], [0.54, 4.31, 33.91], [4.66, 1.83, 33.81], [1.77, 1.83, 33.62], [-2.34, 4.32, 33.49], [2.2, 0.19, 32.61], [3.33, 2.44, 32.55], [-0.77, 3.3, 31.54], [3.74, 0.81, 31.43], [0.92, 0.8, 31.14], [2.2, 3.28, 31.09], [0.45, 2.57, 30.36], [5.01, 0.22, 30.2], [0.84, 4.09, 29.2], [-0.25, 1.54, 28.89]], "relaxed_positions_A": [[-2.87, 4.98, 7.11], [4.27, 2.44, 7.57], [1.5, 2.48, 7.57], [2.85, 0.06, 7.56], [2.88, 1.66, 8.16], [2.87, 4.97, 9.57], [0.0, 3.33, 9.65], [2.88, 1.64, 9.87], [5.75, 0.0, 11.28], [1.48, 4.17, 11.85], [-1.48, 4.17, 11.85], [0.0, 1.62, 11.85], [2.88, 1.66, 12.42], [0.0, 3.32, 14.06], [1.4, 0.81, 14.63], [4.35, 0.81, 14.63], [2.88, 3.36, 14.63], [5.75, 0.0, 15.21], [0.0, 3.32, 16.66], [2.88, 1.66, 16.79], [2.88, 4.98, 16.92], [0.0, 3.32, 18.36], [-1.4, 2.51, 18.95], [1.4, 2.51, 18.95], [0.0, 4.94, 18.95], [0.0, 0.0, 19.52], [2.88, 1.66, 21.15], [1.4, 4.13, 21.73], [-1.4, 4.13, 21.73], [0.0, 1.7, 21.73], [-0.0, 3.32, 22.3], [2.77, 1.72, 23.74], [-2.82, 4.94, 23.93], [-0.04, 3.34, 24.0], [2.86, 1.65, 25.45], [1.46, 0.91, 26.08], [4.22, 0.75, 25.95], [2.99, 3.23, 26.09], [-0.01, 3.29, 26.52], [-0.05, 1.29, 40.91], [1.84, 3.6, 40.57], [0.53, 2.53, 39.6], [5.09, 0.17, 39.48], [0.47, 4.46, 38.71], [4.64, 1.93, 38.62], [1.8, 1.93, 38.36], [-2.31, 4.43, 38.27], [2.2, 0.3, 37.25], [3.35, 2.55, 37.19], [-0.75, 3.41, 36.31], [3.77, 0.91, 36.19], [0.87, 0.91, 35.99], [2.13, 3.42, 35.9], [0.46, 2.56, 34.95], [5.1, 0.29, 34.86], [0.54, 4.44, 33.94], [4.66, 1.95, 33.86], [1.77, 1.94, 33.6], [-2.35, 4.43, 33.48], [2.21, 0.3, 32.61], [3.37, 2.51, 32.56], [-0.69, 3.42, 31.57], [3.8, 0.85, 31.48], [0.99, 0.88, 31.04], [2.33, 3.29, 31.01], [0.54, 2.7, 30.36], [5.0, 0.19, 30.25], [0.97, 4.09, 29.07], [-0.34, 1.65, 29.01]], "largest_force_eV_per_A": 0.075}, "run_times": ["structure search with the learned potential PET-MAD and D3 (69 atoms): 175 s on 16 vCPUs (AMD EPYC).", "r²SCAN+rVV10 potentials and edges of a bulk crystal in our DFT code (13 atoms): 6 s on 16 vCPUs (AMD EPYC).", "HSE06 band edges of a bulk crystal in our DFT code (13 atoms): 21 s on 16 vCPUs (AMD EPYC).", "r²SCAN+rVV10 relaxation of a slab in our DFT code, 3 runs (30 to 69 atoms): 75 to 901 s each on 16 vCPUs (Intel Xeon).", "r²SCAN+rVV10 single point of a slab in our DFT code, 3 runs (30 to 69 atoms): 65 to 263 s each on 16 vCPUs (Intel Xeon)."]}